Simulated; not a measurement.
{"property": "how strain changes a point defect's energies", "host": "monoclinic ZrO2", "formula": "ZrO2", "defect": "Au on a site of Zr", "symbol": "Au_Zr", "method": "Plane-wave PAW DFT, in a supercell of 144 sites with one k-point away from Γ, Gaussian smearing of 0.01 eV and no symmetry, at 0 K and without vibrations, dispersion or spin–orbit coupling. Each charge starts from its own lowest site, structure and spin, which a search of many sites, rebonded shapes and random moves had found in r²SCAN and HSE06, without strain. HSE06 relaxed the atoms to 0.005 eV/Å without strain, and to 0.01 at each strain of the series. DD-r²SCAN and r²SCAN each moved the atoms again, without strain. Each method has its own lattice and elastic constants, and its cutoff's middle is 510 eV in HSE06, 570 eV in DD-r²SCAN and 570 eV in r²SCAN. DD-r²SCAN is a dielectric-dependent global hybrid on r²SCAN, whose 20.6% of exact exchange is the inverse of r²SCAN's optical permittivity. Each relaxed cell was searched for lower electronic states, with an open shell's net spin held. A strained one starts from the unstrained structure and magnetic order, so another form may come lower under strain. Dipoles come from the stress less the perfect supercell's, averaged over the defect's own symmetry. Charged formation energies have Kumagai and Oba's correction, with r²SCAN's static permittivity and its slope in the strain. Their dipoles take the band edge's own slope, in place of the program's estimated offset.", "known_error": "Against measurements, and as a share of their mean size, HSE06 missed the volumes of 12 dopants in Si, Ge, GaAs and diamond by 20% on average, the pressure shifts of 16 levels in Si, Ge, GaAs and InP by 19%, and the traceless dipoles of 6 defects in Si and diamond by 26%, with every clear sign right. Most of those levels' shifts are largely the band's own. No other host was checked, and so no oxide or nitride.", "definitions": "Strain and stress are positive in tension. The conventional cell's a lies along x and its b in the plane of x and y, and tensors are listed as xx, yy, zz, yz, xz and xy. The elastic dipole is minus the formation energy's slope in the strain, with the atoms' chemical potentials fixed. The relaxation volume is that energy's slope in the pressure, where 1 Å³ is 6.24 meV/GPa. It's the crystal's change of volume at a fixed number of sites. An atom's listed neighbours are only its nearest, and may leave out bonds that are over about a tenth longer. A charged defect's values depend on where its electrons go, and have the Fermi level tied to the valence band's top unless they name the conduction band. Where a strain splits either edge, dipoles and slopes take its mean, while the series takes the highest valence state and the lowest conduction one. Under biaxial strain the crystal is a film on the named plane with a free face, and under uniaxial stress a bar along the named direction with free sides, both by linear elasticity. The values hold only for the printed form and its copies under the host's symmetry. Any form on an unlike site or along an unlike bond wasn't strained, though it can lie close in energy and have slopes of the other sign.", "notes": ["By the search it can also take the charge -5, -3 and -2, at which it wasn't strained.", "All the methods share a supercell and k-point that needn't have the host's symmetry. Where an unpaired electron has nearly equal orbitals to choose from, that can pick one or turn the dipole."], "host_crystal": {"space_group": "P2_1/c", "a_b_c_Å": {"HSE06": [5.15, 5.197, 5.323], "DD-r²SCAN": [5.135, 5.199, 5.305], "r²SCAN": [5.153, 5.225, 5.33]}, "β_in_HSE06_degrees": 99.6, "volume_per_atom_Å3": {"HSE06": 11.71, "DD-r²SCAN": 11.65, "r²SCAN": 11.8}, "bulk_modulus_GPa": {"HSE06": 203, "DD-r²SCAN": 185, "r²SCAN": 176}, "elastic_constants_in_HSE06_GPa": {"C11": 344, "C12": 177, "C13": 107, "C15": 45, "C22": 393, "C23": 170, "C25": -6, "C33": 293, "C35": 1, "C44": 87, "C46": -10, "C55": 92, "C66": 130}, "band_gap_eV": {"HSE06": 5.3, "DD-r²SCAN": 6.02, "r²SCAN": 4.15}, "gap_under_pressure_meV_per_GPa": {"HSE06": -3.6, "DD-r²SCAN": 1.9, "r²SCAN": 0.8}, "dipole_to_add_per_unit_charge_for_the_conduction_band_in_HSE06_eV": [0.1, 3.7, -3.5, 0.0, -2.1, 0.0]}, "states": [{"charge": 2, "net_spin_μB": 1, "structure_in_HSE06": {"point_group_within_0.04_Å": "1", "in_words": "One Au has 6 O at 1.95 to 2.06 Å, and lies 0.29 Å from a site of Zr, which in the perfect crystal has 7 neighbours at a mean 2.15 Å. The host's other largest moves are O by 0.36 Å and O by 0.32 Å. The largest moments, in μB, are 0.74 on O.", "nearest_atoms_Å": ["Au 0.00 0.00 0.00", "O -0.72 -0.80 -1.62", "O -1.69 0.97 -0.04", "O 1.06 1.41 -0.96", "O -0.94 -1.48 0.97", "O 1.57 -1.15 -0.57", "O 0.77 1.07 1.58", "O 1.43 -1.33 2.12"]}, "Bader_charges_and_volumes_in_HSE06": "Au +1.79 e and 11.9 Å³; the perfect host's O -1.36 e and 12.7 Å³; the perfect host's Zr +2.73 e and 9.8 Å³", "elastic_dipole_eV": {"HSE06": [-3.3, 0.7, 7.2, 2.0, 3.2, -5.0], "DD-r²SCAN": [-5.0, 0.5, 3.9, 2.1, 3.5, -5.2], "r²SCAN": [-4.6, 0.7, 3.3, 1.4, 3.6, -4.2]}, "relaxation_volume_Å3": {"HSE06": 1.2, "DD-r²SCAN": -0.8, "r²SCAN": -1.0}, "relaxation_volume_with_the_Fermi_level_at_the_conduction_band_Å3": {"HSE06": 0.0, "DD-r²SCAN": -0.2, "r²SCAN": -0.8}, "slopes_of_the_formation_energy": {"meV_per_%_of_biaxial_strain": {"(0 0 1)": {"HSE06": 108, "DD-r²SCAN": 98, "r²SCAN": 87}}, "meV_per_%_of_strain_under_uniaxial_stress": {"[1 0 0]": {"HSE06": 62, "DD-r²SCAN": 73, "r²SCAN": 71}}}}, {"charge": 1, "net_spin_μB": 0, "structure_in_HSE06": {"point_group_within_0.1_Å": "1", "in_words": "One Au has 6 O at 1.95 to 2.08 Å, and lies 0.30 Å from a site of Zr, which in the perfect crystal has 7 neighbours at a mean 2.15 Å. The host's other largest moves are O by 0.34 Å.", "nearest_atoms_Å": ["Au 0.00 0.00 0.00", "O -0.72 -0.81 -1.62", "O -1.69 0.98 -0.05", "O -0.99 -1.47 0.94", "O 1.08 1.40 -0.97", "O 1.57 -1.15 -0.61", "O 0.75 1.14 1.56", "O 1.38 -1.37 2.12"]}, "Bader_charges_and_volumes_in_HSE06": "Au +1.78 e and 12.0 Å³", "elastic_dipole_eV": {"HSE06": [-1.6, -4.4, 4.5, -0.9, 3.9, -6.7], "DD-r²SCAN": [-2.1, -4.9, 3.6, -1.0, 3.8, -6.9], "r²SCAN": [-1.0, -3.4, 3.8, -0.8, 3.6, -6.4]}, "relaxation_volume_Å3": {"HSE06": 0.2, "DD-r²SCAN": 0.0, "r²SCAN": 0.6}, "relaxation_volume_with_the_Fermi_level_at_the_conduction_band_Å3": {"HSE06": -0.4, "DD-r²SCAN": 0.3, "r²SCAN": 0.7}, "slopes_of_the_formation_energy": {"meV_per_%_of_biaxial_strain": {"(0 0 1)": {"HSE06": 118, "DD-r²SCAN": 120, "r²SCAN": 96}}, "meV_per_%_of_strain_under_uniaxial_stress": {"[1 0 0]": {"HSE06": 24, "DD-r²SCAN": 22, "r²SCAN": 17}}}}, {"charge": -1, "net_spin_μB": 0, "structure_in_HSE06": {"point_group_within_0.1_Å": "1", "in_words": "One Au has 4 O at 1.94 to 2.00 Å, and lies 0.78 Å from a site of Zr, which in the perfect crystal has 7 neighbours at a mean 2.15 Å.", "nearest_atoms_Å": ["Au 0.00 0.00 0.00", "O -1.46 0.95 -0.91", "O -0.86 -1.74 -0.09", "O 1.01 1.55 0.70", "O 1.40 -1.06 0.96"]}, "Bader_charges_and_volumes_in_HSE06": "Au +1.29 e and 15.5 Å³", "elastic_dipole_eV": {"HSE06": [6.1, 11.2, 1.8, 1.8, -1.8, 2.8], "DD-r²SCAN": [5.2, 10.1, 1.5, 1.7, -1.5, 2.8], "r²SCAN": [5.3, 9.7, 1.6, 1.7, -1.4, 2.6]}, "relaxation_volume_Å3": {"HSE06": 4.0, "DD-r²SCAN": 3.1, "r²SCAN": 3.4}, "relaxation_volume_with_the_Fermi_level_at_the_conduction_band_Å3": {"HSE06": 4.6, "DD-r²SCAN": 2.8, "r²SCAN": 3.3}, "slopes_of_the_formation_energy": {"meV_per_%_of_biaxial_strain": {"(0 0 1)": {"HSE06": -163, "DD-r²SCAN": -144, "r²SCAN": -139}}, "meV_per_%_of_strain_under_uniaxial_stress": {"[1 0 0]": {"HSE06": -23, "DD-r²SCAN": -15, "r²SCAN": -18}}}}], "levels": [{"transition": "(+2/+1)", "notes": ["In r²SCAN it lies outside the gap."], "above_the_valence_band_eV": {"HSE06": 0.35, "DD-r²SCAN": 0.76, "r²SCAN": -0.23}, "growth_of_its_distance_from_the_valence_band_meV_per_GPa": {"HSE06": -6, "DD-r²SCAN": 5, "r²SCAN": 10}, "growth_of_its_distance_from_the_conduction_band_meV_per_GPa": {"HSE06": 3, "DD-r²SCAN": -3, "r²SCAN": -9}}, {"transition": "(+1/-1)", "above_the_valence_band_eV": {"HSE06": 1.39, "DD-r²SCAN": 1.72, "r²SCAN": 0.82}, "growth_of_its_distance_from_the_valence_band_meV_per_GPa": {"HSE06": 12, "DD-r²SCAN": 10, "r²SCAN": 9}, "growth_of_its_distance_from_the_conduction_band_meV_per_GPa": {"HSE06": -16, "DD-r²SCAN": -8, "r²SCAN": -8}}], "agreement_of_the_methods": "Each of the defect's volumes and slopes has 3 methods. Of the 14 that aren't close to zero, they differ on the sign of 4 (the volume of the charge +2, the volume of the charge +2 at the conduction band, the shift of (+2/+1) from the valence band and the shift of (+2/+1) from the conduction band), and their range is a median 30% of the largest size. They differ on the order of the charges' volumes.", "series_in_HSE06": {"hydrostatic_pressure": {"volume_change_%": [-1.5, 0.0, 1.5], "pressure_GPa": [2.91, 0.0, -3.05], "band_gap_eV": [5.294, 5.296, 5.311], "charge_+2": {"change_in_formation_energy_meV": [2, 0, -47], "the_same_at_the_conduction_band_meV": [-2, 0, -18], "mean_distance_from_Au_to_its_6_nearest_O_Å": [1.995, 2.0, 2.006]}, "charge_+1": {"change_in_formation_energy_meV": [0, 0, -12], "the_same_at_the_conduction_band_meV": [-2, 0, 2], "mean_distance_from_Au_to_its_6_nearest_O_Å": [2.001, 2.007, 2.013]}, "charge_-1": {"change_in_formation_energy_meV": [71, 0, -84], "mean_distance_from_Au_to_its_4_nearest_O_Å": [1.968, 1.972, 1.977]}, "(+2/+1)_above_the_valence_band_eV": [0.346, 0.348, 0.383], "(+1/-1)_above_the_valence_band_eV": [1.429, 1.394, 1.359]}, "biaxial_strain_on_(0 0 1)": {"strain_%": [-2.0, -1.0, 0.0, 1.0, 2.0], "stress_GPa": [-8.19, -4.09, 0.0, 3.97, 7.74], "volume_change_per_unit_strain": 1.05, "band_gap_eV": [5.553, 5.396, 5.296, 5.226, 5.17], "rise_of_the_valence_top_beyond_its_mean_slope_meV": [-42, -12, 0, -10, -36], "charge_+2": {"change_in_formation_energy_meV": [-319, -137, 0, 78, 102], "the_same_at_the_conduction_band_meV": [195, 63, 0, -62, -150], "mean_distance_from_Au_to_its_6_nearest_O_Å": [1.984, 1.992, 2.0, 2.008, 2.015]}, "charge_+1": {"change_in_formation_energy_meV": [-295, -136, 0, 100, 168], "the_same_at_the_conduction_band_meV": [-38, -36, 0, 30, 41], "mean_distance_from_Au_to_its_6_nearest_O_Å": [1.99, 1.999, 2.007, 2.015, 2.022]}, "charge_-1": {"change_in_formation_energy_meV": [397, 180, 0, -151, -283], "mean_distance_from_Au_to_its_4_nearest_O_Å": [1.958, 1.965, 1.972, 1.98, 1.987]}, "(+2/+1)_above_the_valence_band_eV": [0.372, 0.349, 0.348, 0.371, 0.413], "(+1/-1)_above_the_valence_band_eV": [1.74, 1.552, 1.394, 1.269, 1.169]}, "uniaxial_stress_along_[1 0 0]": {"strain_%": [-1.0, 0.0, 1.0], "stress_GPa": [-2.3, 0.0, 2.43], "volume_change_per_unit_strain": 0.47, "band_gap_eV": [5.296, 5.296, 5.285], "charge_+2": {"change_in_formation_energy_meV": [-63, 0, 51], "the_same_at_the_conduction_band_meV": [-64, 0, 29], "mean_distance_from_Au_to_its_6_nearest_O_Å": [1.999, 2.0, 2.002]}, "charge_+1": {"change_in_formation_energy_meV": [-22, 0, 21], "the_same_at_the_conduction_band_meV": [-22, 0, 10], "mean_distance_from_Au_to_its_6_nearest_O_Å": [2.005, 2.007, 2.009]}, "charge_-1": {"change_in_formation_energy_meV": [17, 0, -29], "mean_distance_from_Au_to_its_4_nearest_O_Å": [1.971, 1.972, 1.973]}, "(+2/+1)_above_the_valence_band_eV": [0.39, 0.348, 0.318], "(+1/-1)_above_the_valence_band_eV": [1.414, 1.394, 1.369]}}, "run_times": ["HSE06 relaxation and search for lower states of the perfect supercell, in the DFT code (144 atoms): 37 s on one H200.", "HSE06 relaxation and search for lower states, in the DFT code, 3 runs (144 atoms): 33 to 57 s each on one H100.", "HSE06 relaxations and searches for lower states under strain of the perfect supercell, in the DFT code, 2 runs (144 atoms): 54 to 107 s each on one H100.", "HSE06 relaxations and searches for lower states under strain of the perfect supercell, in the DFT code (144 atoms): 51 s on one H200.", "HSE06 relaxations and searches for lower states under strain, in the DFT code, 3 runs (144 atoms): 210 to 247 s each on one H100.", "DD-r²SCAN relaxation and search for lower states of the perfect supercell, in the DFT code (144 atoms): 49 s on one H200.", "DD-r²SCAN relaxation and search for lower states, in the DFT code, 3 runs (144 atoms): 44 to 61 s each on one H100.", "r²SCAN relaxation and search for lower states of the perfect supercell, in the DFT code (144 atoms): 147 s on 8 vCPUs (AMD EPYC).", "r²SCAN relaxation and search for lower states, in the DFT code, 3 runs (144 atoms): 213 to 573 s each on 8 vCPUs (AMD EPYC)."]}